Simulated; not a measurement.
{"formula": "FrTl5Cl6", "space_group": "C2/m", "property": "Bader charges", "method": {"name": "r²SCAN+rVV10, with Bader's analysis of the density", "program": "our DFT code", "known_error": "In our tests on over 100 crystals, our DFT code's and VASP's mean charges of an element differed by 0.01 e in the median, and by about 0.3 e at most, in perchlorates, where our DFT code's match a calculation with all the electrons."}, "notes": ["A Bader charge is not an oxidation state: in a salt it's usually smaller, and in an alloy it also counts how the atoms share the space.", "Our own script averages the atoms' charges, and gives any maximum of the density on a bond between two like atoms of a non-metal or metalloid to those atoms.", "The values leave out spin–orbit coupling.", "The remaining notes are on the crystal's structure and ground state.", "Nearly all the compounds of Fr from which the hull is built are copies of like elements' compounds, so a missing competing phase is likelier than usual.", "Without spin–orbit coupling, the gap in r²SCAN+rVV10 of a halide of Tl or Pb is typically about 10% too narrow.", "With spin–orbit coupling a gap in r²SCAN+rVV10 is usually too narrow, so it needn't be nearer the real one than the gap without."], "structure": {"cell": {"a": 7.991, "b": 13.437, "c": 7.96, "beta": 108.52}, "sites": [["Fr", "2a", 0, 0, 0], ["Tl", "2d", 0, 0.5, 0.5], ["Tl", "4g", 0, 0.3291, 0], ["Tl", "4h", 0, 0.1586, 0.5], ["Cl", "4i", 0.2854, 0, 0.764], ["Cl", "8j", 0.2298, 0.3219, 0.7294]], "relaxed_in": "r²SCAN+rVV10", "starting_structure": "a guess, made by putting other elements into another crystal's structure, with its cell estimated from like compounds, by learned potentials and a fit to DFT's volumes"}, "values": {"mean_charges_e": {"Fr": 0.86, "Tl": 0.72, "Cl": -0.75}, "mean_basin_volumes_Å3": {"Fr": 42.3, "Tl": 32.7, "Cl": 33.2}}, "ground_state": {"method": "r²SCAN+rVV10", "program": "our DFT code", "energy_above_hull_meV_per_atom": 46, "magnetic_order": "none"}, "run_times": {"this_property": ["Our DFT code, r²SCAN+rVV10 single point with Bader charges (12 atoms, 96 k-points): 10 s on 16 vCPUs (AMD EPYC)."]}}